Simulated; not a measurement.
{"formula": "Fr2TlScF6", "space_group": "Fm-3m", "property": "electric field gradients and quadrupole couplings", "method": {"name": "r²SCAN", "program": "dft", "known_error": "In our tests on 74 crystals, 83 quadrupole couplings of various elements lay typically 10% from the measured ones, and within 25% four times in five, though small ones can be far off."}, "notes": ["The gradients are for atoms at rest. Vzz is the tensor's principal value of largest size.", "Spin–orbit coupling is left out, which can move the gradients at and beside Tl. In our tests it moved some heavy elements' by next to nothing, and Bi's in Bi₂Se₃ by over half.", "The remaining notes are on the crystal's structure and ground state.", "Nearly all the compounds of Fr from which the hull is built are copies of like elements' compounds, so a missing competing phase is likelier than usual.", "The gap of a halide in r²SCAN is typically 25 to 35% too narrow, by our tests.", "With spin–orbit coupling a gap in r²SCAN is usually too narrow, so it needn't be nearer the real one than the gap without."], "values": {"sites": {"Fr": {"Vzz_1e21_V_per_m2": 0.0}, "Tl": {"Vzz_1e21_V_per_m2": 0.0}, "Sc": {"Vzz_1e21_V_per_m2": 0.0}, "F": {"Vzz_1e21_V_per_m2": 2.56, "asymmetry": 0.0, "Vzz_axis": "along ⟨100⟩ (towards a neighbouring Sc)"}}}, "structure": {"cell": {"a": 9.441}, "sites": [["Fr", "8c", 0.25, 0.25, 0.25], ["Tl", "4a", 0, 0, 0], ["Sc", "4b", 0.5, 0.5, 0.5], ["F", "24e", 0.2858, 0, 0]], "relaxed_in": "r²SCAN", "starting_structure": "a guess, made by putting other elements into another crystal's structure, with its cell estimated from like compounds, by learned potentials and a fit to DFT's volumes"}, "ground_state": {"method": "r²SCAN", "program": "dft", "energy_above_hull_meV_per_atom": 0, "magnetic_order": "none"}, "notes_on_the_results": {"notes": ["Among the atoms of F, Vzz lies along 3 different directions.", "By Löwdin's projections, F's p orbital along the axis of Vzz holds 1.85 electrons, and the two across it 1.92 each on average. These counts move charge from anions to cations, so they compare only between sites with like neighbours, and to about 0.03 electron. In our tests an imbalance of under 0.2 electron followed the gradient poorly."]}, "run_times": {"this_property": ["r²SCAN single point with electric field gradients (10 atoms, 6×6×6 k-mesh): 13 s on 4 vCPUs (Intel Xeon).", "r²SCAN single point (10 atoms, 6×6×6 k-mesh): 14 s on 4 vCPUs (Intel Xeon).", "Together these used 1.8 vCPU-minutes."]}}